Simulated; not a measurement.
{"material": "amorphous Sr₅₁Si₄₉ oxynitride with 24% N", "family": "silicate, aluminate and oxynitride glasses", "design": {"Al": 0, "Mg": 0, "Sr": 51, "La": 0, "Y": 0, "Sc": 0, "Ta": 0, "Ti": 0, "nitrogen": 24}, "nominal_atomic_percent": {"Sr": 21.89, "Si": 21.03, "O": 43.39, "N": 13.7}, "method": "One small cell of this glass, which a learned potential quenched from the melt. r²SCAN in the DFT code relaxed the atoms without spin, in a cell whose volume the potential had set, and HSE06 was run on the result. A gap lies between a cell's highest filled and lowest empty levels at Γ, so tail and defect states count. The formation energy is from the elements' crystals and O₂ and N₂ molecules, with no correction. The quench is many orders of magnitude faster than any real melt's, and the glass has no hydrogen or pores, so a deposited film may be denser or lighter. This composition may crystallise, unmix or lose nitrogen when it is really melted.", "check_against_measurements": "None of these values has been checked against measurements.", "atoms_in_the_cell": {"N": 10, "O": 34, "Si": 16, "Sr": 17}, "shows_crystalline_order": false, "formation_energy_ev_per_atom": -2.694, "r2scan_gap_ev": 2.844, "hse06_gap_ev": 3.685, "relaxation": {"converged": true, "steps": 9, "energy_change_ev": -0.108, "largest_force_left_ev_per_angstrom": 0.024}, "structure_from_the_learned_potential": {"cubic_cell_side_angstrom": 10.52, "positions_angstrom": {"N": [[2.457, 4.665, 1.279], [8.45, 3.532, 8.23], [6.212, 2.584, 9.569], [9.895, 6.446, 0.343], [7.485, 5.123, 10.337], [5.351, 10.242, 6.149], [0.229, 8.47, 9.06], [2.391, 4.721, 6.405], [5.613, 0.465, 0.995], [7.465, 7.536, 1.327]], "O": [[8.672, 2.684, 0.373], [5.152, 0.974, 3.665], [7.7, 0.579, 2.851], [5.069, 8.18, 8.009], [3.653, 1.736, 10.032], [3.451, 5.432, 9.337], [6.273, 3.569, 3.652], [0.935, 0.885, 1.077], [3.035, 9.789, 7.683], [8.534, 8.508, 7.234], [3.28, 4.853, 3.827], [8.045, 7.958, 4.105], [5.849, 6.701, 3.493], [3.209, 1.346, 5.312], [0.268, 8.919, 1.318], [8.446, 5.223, 2.373], [8.882, 2.151, 5.746], [1.237, 2.896, 7.962], [2.565, 9.863, 2.586], [5.362, 0.084, 8.885], [0.273, 0.037, 3.561], [0.203, 9.922, 6.696], [1.376, 6.463, 3.207], [5.032, 4.974, 5.768], [0.756, 3.827, 3.286], [5.916, 9.131, 2.889], [9.213, 0.137, 8.754], [10.18, 4.381, 6.256], [4.309, 6.719, 0.937], [7.574, 4.43, 5.791], [1.977, 7.23, 0.09], [5.627, 2.431, 5.938], [0.64, 5.488, 8.413], [3.468, 7.093, 5.45]], "Si": [[4.657, 9.721, 7.624], [3.027, 5.924, 0.289], [3.442, 5.451, 5.369], [5.245, 1.309, 10.103], [4.804, 1.072, 5.282], [8.764, 3.54, 6.616], [6.14, 0.226, 2.559], [0.381, 7.748, 0.077], [1.023, 10.16, 2.153], [9.787, 9.335, 7.945], [8.366, 6.097, 0.966], [7.674, 3.49, 9.789], [1.035, 4.397, 7.315], [1.881, 4.955, 2.852], [6.932, 7.771, 2.904], [6.118, 3.858, 5.2]], "Sr": [[6.106, 7.515, 5.878], [3.215, 1.78, 1.945], [2.442, 7.241, 8.02], [5.739, 4.943, 1.774], [1.481, 0.607, 9.024], [2.186, 9.604, 5.339], [8.872, 10.093, 4.911], [3.569, 7.681, 2.968], [1.003, 2.334, 5.223], [5.65, 8.431, 10.417], [4.015, 3.486, 8.152], [8.571, 2.903, 2.919], [7.311, 1.137, 7.658], [8.885, 0.188, 0.61], [0.293, 4.022, 10.447], [9.736, 6.139, 4.109], [8.902, 6.308, 8.481]]}}, "structure_relaxed_by_dft": {"cubic_cell_side_angstrom": 10.52, "positions_angstrom": {"N": [[2.442, 4.668, 1.275], [8.469, 3.511, 8.241], [6.202, 2.581, 9.544], [9.906, 6.431, 0.352], [7.506, 5.103, 10.351], [5.345, 10.243, 6.156], [0.198, 8.49, 9.091], [2.377, 4.761, 6.403], [5.547, 0.521, 1.008], [7.445, 7.502, 1.33]], "O": [[8.662, 2.658, 0.373], [5.161, 0.973, 3.662], [7.695, 0.582, 2.812], [5.091, 8.182, 8.008], [3.637, 1.73, 9.971], [3.462, 5.466, 9.362], [6.283, 3.577, 3.647], [0.949, 0.873, 1.064], [3.053, 9.79, 7.688], [8.579, 8.382, 7.175], [3.306, 4.883, 3.817], [8.057, 8.008, 4.09], [5.871, 6.731, 3.544], [3.197, 1.324, 5.284], [0.258, 8.913, 1.36], [8.475, 5.205, 2.378], [8.91, 2.147, 5.752], [1.253, 2.888, 7.917], [2.542, 9.868, 2.621], [5.378, 0.07, 8.895], [0.266, 0.079, 3.563], [0.2, 9.871, 6.694], [1.385, 6.47, 3.221], [5.027, 4.974, 5.773], [0.79, 3.834, 3.308], [5.918, 9.137, 2.841], [9.085, 0.057, 8.683], [10.176, 4.387, 6.255], [4.291, 6.737, 0.979], [7.557, 4.411, 5.807], [1.972, 7.247, 0.101], [5.602, 2.432, 5.92], [0.651, 5.46, 8.43], [3.476, 7.107, 5.468]], "Si": [[4.673, 9.712, 7.637], [3.023, 5.948, 0.313], [3.445, 5.468, 5.362], [5.229, 1.312, 10.078], [4.798, 1.063, 5.269], [8.765, 3.536, 6.625], [6.134, 0.232, 2.54], [0.375, 7.754, 0.102], [1.015, 10.165, 2.161], [9.757, 9.276, 7.926], [8.376, 6.089, 0.975], [7.667, 3.483, 9.793], [1.036, 4.395, 7.311], [1.895, 4.97, 2.858], [6.942, 7.786, 2.905], [6.107, 3.859, 5.186]], "Sr": [[6.179, 7.509, 5.908], [3.229, 1.744, 1.905], [2.439, 7.232, 8.045], [5.745, 4.987, 1.803], [1.491, 0.608, 8.979], [2.175, 9.602, 5.343], [8.853, 10.121, 4.902], [3.61, 7.715, 3.006], [1.008, 2.341, 5.202], [5.624, 8.426, 10.437], [4.02, 3.532, 8.183], [8.585, 2.899, 2.913], [7.267, 1.189, 7.647], [8.89, 0.181, 0.563], [0.281, 4.023, 10.452], [9.749, 6.152, 4.112], [8.921, 6.272, 8.511]]}}, "run_times": ["a learned potential's quench at 7 K/ps in LAMMPS, 4 melts to a run, 4 runs (396 to 403 atoms): 2,720 to 3,176 s each on 4 vCPUs (AMD EPYC, Intel Xeon).", "a learned potential's quench of 6 small cells in LAMMPS (77 atoms): 210 s on 4 vCPUs (AMD EPYC).", "r²SCAN relaxation, 6 runs (77 to 84 atoms): 20 to 82 s each on 16 vCPUs (AMD EPYC).", "r²SCAN single point, 6 runs (77 to 84 atoms): 5 to 28 s each on 16 vCPUs (AMD EPYC, Intel Xeon).", "HSE06 single point, 6 runs (77 to 84 atoms): 13 to 31 s each on 16 vCPUs (AMD EPYC, Intel Xeon)."]}